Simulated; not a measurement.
{"formula": "Ba2NiPo3O12", "space_group": "R-3m", "property": "orbital make-up of the electronic states", "method": {"name": "r²SCAN, with Löwdin's projections of the states", "program": "our DFT code", "known_error": "In our tests on 61 crystals, our DFT code and VASP agreed within 0.05 eV on a centre and 1 point on a share nine times in ten, but another choice of orbitals often changes a share by 10 to 60% of itself, and typically moves a centre by 0.1 eV, or by 0.3 for an early metal's d and 0.7 for a metal's p."}, "notes": ["Our DFT code projects the states on free atoms' orbitals, made orthogonal by Löwdin's method, and our own script averages over energy, so counts and shares are approximate.", "A shell's centre is the mean energy of the middle 80% of its filled states, over all its element's atoms, and its marks are the means around their 10% and 90% points. Its count includes its share of the bonds, so a formally empty shell has one too.", "What a shell has below the lowest energy that is counted, as in the 2s bands of N, O and F, is left out, so its count can be short.", "Energies are from the Fermi level, and states are counted down to −12 eV, or −17 for Ba 5p. A shell may have gaps between its marks, so its centre is a mean and needn't be a level. Weight in a distant band can pull a mark far out, and the centre too.", "Densities of states are of both spins, and are converged to about 5%, except beside narrow peaks and in dips. Those at the Fermi level are averaged over about 0.1 eV, so beside a steep edge they take in its tail.", "The rest of the states lies in shells that aren't named, such as most elements' outer s, or in no orbital, as between the atoms. Most metals' empty p shells aren't projected on, so their neighbours' counts and shares take in part of that weight.", "The empty d shell of Ba is projected on for the shares, and not for the counts.", "The d shell of Ba is wide enough to take in part of the neighbours' states, so its weight at the Fermi level can be too high.", "These states are calculated without spin–orbit coupling, which would split Ba 5p and Po 6p.", "The remaining notes are on the crystal's structure and ground state.", "Nearly all the compounds of Po from which the hull is built are copies of like elements' compounds, so a missing competing phase is likelier than usual.", "Without a U, r²SCAN can turn an insulating oxide or halide with moments into a metal.", "r²SCAN can give a metal moments that are too large, or that the real one lacks, and can choose the wrong order."], "caution": "The crystal's structure or ground state is in some doubt; see the notes after the results.", "structure": {"cell": {"a": 7.592, "c": 17.338}, "sites": [["Ba", "6c", 0, 0, 0.3441], ["Ni", "3a", 0, 0, 0], ["Po", "9d", 0.5, 0, 0.5], ["O", "18h", 0.13, 0.87, 0.2068], ["O", "18h", 0.1263, 0.8737, 0.9451]], "relaxed_in": "r²SCAN", "starting_structure": "a guess, made by putting other elements into another crystal's structure, with its cell estimated from like compounds, by learned potentials and a fit to DFT's volumes"}, "values": {"filled_shells": {"Ba 5p": {"electrons_per_atom": 6.0, "centre_eV": -12.8, "lower_mark_eV": -13.0, "upper_mark_eV": -12.6}, "Ni 3d": {"electrons_per_atom": 8.0, "centre_eV": -2.64, "lower_mark_eV": -5.3, "upper_mark_eV": -0.8}, "Po 6p": {"electrons_per_atom": 1.4, "centre_eV": -5.98, "lower_mark_eV": -7.2, "upper_mark_eV": -3.4}, "O 2p": {"electrons_per_atom": 4.9, "centre_eV": -3.42, "lower_mark_eV": -6.2, "upper_mark_eV": -1.6}}, "states_at_the_fermi_level_per_eV_per_atom": 0.1, "mean_states_per_eV_per_atom_in_ranges_from_the_fermi_level": {"−1.5 to 0 eV": 0.33, "−0.3 to 0 eV": 0.11, "0 to 0.3 eV": 0.14, "0 to 1.5 eV": 0.2}, "shares_at_the_fermi_level_percent": {"O 2p": 59, "Ni 3d": 22, "Po 6p": 1, "Ba 5d": 1, "the rest": 17}, "states_at_the_fermi_level_per_eV_per_atom_of_its_element": {"Ba 5d": 0.011, "Ni 3d": 0.42, "Po 6p": 0.008, "O 2p": 0.092}}, "ground_state": {"method": "r²SCAN", "program": "our DFT code", "energy_above_hull_meV_per_atom": 163, "magnetic_order": "antiferromagnetic"}, "notes_on_the_results": {"notes": ["Within 1.5 eV of the Fermi level the density of states, per eV and atom and averaged over about 0.1 eV, is highest (1.03) at −1.35 eV. It stays above half of that from −1.48 to −1.23 eV. Unaveraged, it is under 0.002, as in a gap or a very light band, from about −0.83 to −0.53 eV.", "The remaining notes are on the crystal's structure and ground state.", "In its magnetic order, a distortion strains the crystal by up to 0.5% and shifts atoms by up to 0.02 Å, which is averaged out in the structure that is given."]}, "run_times": {"this_property": ["Our DFT code, r²SCAN single point with density of states, 2 runs (36 atoms, 6×6×6 k-mesh, 11×11×11 k-mesh for the density of states, spin-polarised): 19 to 23 min each on 16 vCPUs (Intel Xeon).", "Of these, the runs added for the analysis of the shells (methods run: r²SCAN) used 5.0 vCPU-hours.", "Of these, the runs added for the analysis of the Fermi level (methods run: r²SCAN) used 6.0 vCPU-hours.", "A calculation may also rest on runs that weren't added for it."]}}